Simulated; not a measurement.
{"material": "Pm-3m HfIr₃(100) on Pnnm In₄Se₃(100)", "family": "metals on semiconductors and insulators", "design": {"substrate": "In4Se3", "film": "HfIr3", "fit": 1}, "method": "One abrupt interface between two stoichiometric slabs in vacuum, at 0 K, with the film strained to the substrate. Indices are on the axes of each space group's standard setting. Each crystal was relaxed beforehand in r²SCAN+rVV10 in VASP. The learned potential PET-MAD ranked its faces and endings, and with D3 chose the arrangement, and but for magnetic metals and some other magnets set the film's thinning and inner displacements and each slab's far face, which DFT holds as they are. r²SCAN+rVV10 in our DFT code (PAW, 480 eV, dipole correction) relaxed up to 6 Å on each side of the interface, and the same atoms of each slab alone, for up to three pairs of endings. The values are those of the pair with the highest work of separation less the cost of its two cuts, which is the potential's less what the bare slabs gain in DFT. Band edges are those of the unstrained bulk crystals in HSE06, plus any spin–orbit shift from r²SCAN in VASP, lined up by the atoms' potentials in each slab's middle, and followed to the interface along any field there.", "check_against_measurements": {"summary": "The barriers were compared with published measurements on 249 pairs, whatever face was measured and with a pair's two barriers related by its measured gap, and were 0.45 eV off for electrons and 0.53 for holes (root mean square), with the largest misses on wide gaps. Their differences between two substrates under one metal beat predicting none, though for electrons only narrowly without the gaps of over 5 eV, but those between two metals on one substrate didn't: they were 0.44 eV off against 0.38, though 70% of those measured at 0.2 eV or more had the right sign. The works were compared with those of 62 pairs, mostly from liquid drops on ceramics or glass and then raised by 28% (the median by which the solid metals' calculated surface energies exceed their liquids' measured surface tensions), and were 0.76 J/m² too high on average, most of all on nitrides, SiC and diamond, and their differences were worse than predicting none (1.04 against 0.54 J/m²). The dipole is unchecked. Where two metals' barriers were calculated to differ by 0.65 eV or more, the measured difference was typically a third of that, so a ranking of metals is the calculation's, and may not hold in real contacts. The 25 electron barriers that were calculated at 0.6 eV or less, with 1.5 eV or more for holes, were 0.5 eV too low on average. About a fifth of the library was added after this comparison: most of its magnets, ordered alloys and semimetals, every crystal of over 24 atoms, and those with Pr, Nd or a noble gas. Eleven electron barriers with those metals, seven of them Cr's, were then 0.77 eV off, or 0.43 without Cr on BN, which was 2.2 eV too low. Three more were stopped unfinished.", "properties": {"electron barrier": {"bar": "missed, with an error in a change of substrate of 0.63 eV, against a bar of 0.40 and 1.31 for predicting no change", "least_change_taken_as_resolved": "0.65 eV"}, "hole barrier": {"bar": "missed, with an error in a change of substrate of 0.80 eV, against a bar of 0.40 and 1.71 for predicting no change", "least_change_taken_as_resolved": "0.8 eV"}}, "failed": {"a barrier's change between two metals on one substrate": "an error of 0.44 eV, against a bar of 0.40 and 0.38 for predicting no change", "work of separation": "an error in a change of 1.04 J/m², against a bar of 0.45 and 0.54 for predicting no change"}}, "known_limit": "Against measurements of liquid metals on crystals with a gap, this method's works of separation did worse than predicting no change. They are those of ideal, clean faces, and can be many times the measured ones, above all on diamond, SiC and nitrides.", "warnings": ["Only those faces of In₄Se₃ that have small cells were tried, so it may have one of lower energy.", "Nothing tests how far the two crystals would react in time, or whether this interface could be grown. Other faces, endings or oxygen contents can give very different values."], "caution": "Some of these results are doubtful; see the notes after them.", "substrate": {"formula": "In4Se3", "space_group": "Pnnm", "lattice_lengths_A": [12.372, 15.444, 4.085], "face": "(100)", "cells_in_the_ending": 1, "outer_planes_before_relaxing": "In₂Se₃, In at 0.7 Å, In at 1.7 Å, In at 2.3 Å", "on_the_relaxed_bare_face": "each element's outermost atom lies at a depth of 0.0 Å for Se and 1.1 Å for In", "hse06_gap_eV": 0.62, "r2scan_rvv10_gap_without_spin_orbit_coupling_eV": 0.45, "spin_orbit_coupling_included": true, "bare_ionisation_energy_eV": 5.56, "bare_electron_affinity_eV": 4.93}, "film": {"formula": "HfIr3", "space_group": "Pm-3m", "lattice_lengths_A": [3.926, 3.926, 3.926], "face": "(100)", "cells_in_the_ending": 1, "outer_planes_before_relaxing": "Ir₂, HfIr at 2.0 Å", "on_the_relaxed_bare_face": "each element's outermost atom lies at a depth of 0.0 Å for Ir and 1.9 Å for Hf", "note": "The lattice lengths are the unstrained crystal's, and the bare levels the strained film's.", "bare_work_function_eV": 5.16}, "fit": "4 cells of HfIr₃(100) on 1 of In₄Se₃(100), with [010] along [001], in 63.1 Å² and 104 atoms; the film is strained by +4.0% and −1.7% in the plane and −0.7% along its normal", "values": {"electron_barrier_eV": 0.08, "hole_barrier_eV": 0.54, "work_of_separation_J_per_m2": 2.75, "shortest_distance_across_A": 2.4, "interface_dipole_eV": 0.15}, "standard_errors": {"electron_barrier_eV": 0.2, "hole_barrier_eV": 0.2, "interface_dipole_eV": 0.2}, "definitions": {"electron_barrier_eV": "The substrate's conduction edge less the Fermi level.", "hole_barrier_eV": "The Fermi level less the substrate's valence edge.", "work_of_separation_J_per_m2": "The energy to part the interface into two relaxed slabs, with the film still strained.", "shortest_distance_across_A": "The shortest distance between an atom of the substrate and one of the film.", "interface_dipole_eV": "How far joining raises the film's levels against the substrate's, from where a common vacuum level puts them.", "standard_errors": "Rough allowances for tied endings, a field in a slab, charge in r²SCAN's bands or a semimetal's gap on the k-mesh. They aren't statistical, and leave out the method's own error."}, "search": ["the learned potential PET-MAD, with D3's dispersion, relaxed 48 placings of 6 pairs of endings, and has a work of separation of 2.73 J/m² for this one", "In₄Se₃ ends, before relaxing and in one cell of its face, in In₂Se₃, In at 0.7 Å, In at 1.7 Å, In at 2.3 Å", "HfIr₃ ends, before relaxing and in one cell of its face, in Ir₂, HfIr at 2.0 Å"], "other_endings": ["in the same DFT with In₄Se₃ ending in In, In at 1.6 Å, In₂Se₃ at 2.2 Å, which ranks 0.18 J/m² behind: electron barrier −0.10 eV, hole barrier 0.72 eV, dipole +1.29 eV and work of separation 2.56 J/m², with a bare ionisation energy of 4.59 eV for In₄Se₃ and Ir–Se nearest across (its joined cell's furthest atom, of In, moved 2.47 Å; less sure, for charge in r²SCAN's own bands, a negative barrier, a rearranged joined cell and a rearranged bare slab)", "in the same DFT with In₄Se₃ ending in In, In at 1.0 Å, In₂Se₃ at 1.5 Å, which ranks 0.22 J/m² behind: electron barrier −0.24 eV, hole barrier 0.87 eV, dipole +1.19 eV and work of separation 2.54 J/m², with a bare ionisation energy of 4.84 eV for In₄Se₃ and Ir–Se nearest across (its joined cell's furthest atom, of In, moved 1.04 Å; less sure, for charge in r²SCAN's own bands and a negative barrier)"], "bonding": "shortest distance across 2.40 Å (Ir–Se, the film's atom first); contacts within 1.17 times their covalent radii and 0.7 Å of both atoms' shortest: Ir–Se 14.3 per nm² at 2.40–2.71 Å, Ir–In 15.8 per nm² at 2.61–3.06 Å", "structure": {"cell_A": [[4.085, 0.0, 0.0], [0.0, 15.444, 0.0], [0.0, 0.0, 48.0]], "symbols": "In Se Se In Se In In In In Se In Se Se In In Se Se In Se In In In In Se In Se Se In In Se Se In Se In In In In Se In Se Se In In Se Se In Se In In In In Se In Se Se In Hf Ir Ir Ir Hf Ir Ir Ir Hf Ir Ir Ir Hf Ir Ir Ir Hf Ir Ir Ir Hf Ir Ir Ir Hf Ir Ir Ir Hf Ir Ir Ir Hf Ir Ir Ir Hf Ir Ir Ir Hf Ir Ir Ir Hf Ir Ir Ir", "substrate_atoms": 56, "positions_from_the_learned_potential_A": [[2.03, 2.58, 7.74], [4.0, 6.53, 7.09], [0.02, 1.39, 6.65], [1.95, 8.13, 7.74], [4.06, 11.86, 7.14], [2.81, 14.41, 7.93], [2.02, 10.87, 8.48], [2.53, 5.05, 8.98], [2.16, 1.52, 10.54], [0.1, 3.61, 10.79], [2.01, 7.14, 10.85], [0.01, 13.98, 10.9], [4.07, 8.81, 11.01], [2.04, 12.16, 10.98], [0.0, 4.47, 13.23], [2.04, 1.13, 13.29], [2.04, 6.22, 13.36], [0.0, 14.91, 13.44], [2.04, 11.25, 13.5], [0.0, 8.86, 13.92], [0.0, 12.55, 14.91], [0.0, 2.89, 15.54], [0.0, 6.58, 16.53], [2.04, 4.19, 16.94], [0.0, 0.54, 17.0], [2.04, 9.22, 17.09], [2.04, 14.31, 17.15], [0.0, 10.98, 17.21], [2.04, 3.26, 19.42], [0.0, 6.59, 19.48], [0.0, 1.5, 19.54], [2.04, 8.26, 19.63], [0.0, 11.92, 19.69], [2.04, 14.3, 20.1], [2.04, 10.61, 21.09], [2.04, 4.83, 21.72], [2.04, 1.14, 22.71], [0.0, 3.53, 23.13], [2.04, 7.19, 23.19], [0.0, 13.95, 23.27], [0.0, 8.86, 23.34], [2.04, 12.19, 23.4], [0.0, 4.41, 25.62], [2.06, 1.18, 25.67], [2.05, 6.24, 25.74], [0.02, 14.98, 25.85], [2.06, 11.13, 25.83], [0.02, 8.51, 26.38], [0.02, 12.45, 27.0], [0.02, 3.02, 28.06], [3.91, 6.89, 29.29], [2.07, 4.34, 29.31], [0.06, 0.7, 29.65], [2.09, 9.51, 30.01], [2.1, 13.89, 30.01], [0.06, 11.67, 29.61], [0.07, 0.19, 41.35], [2.11, 13.7, 41.35], [0.07, 13.7, 39.44], [2.11, 0.19, 39.47], [0.06, 0.19, 37.45], [2.11, 13.71, 37.5], [0.07, 13.7, 35.5], [2.11, 0.18, 35.51], [0.06, 0.2, 33.56], [2.11, 13.71, 33.49], [0.06, 13.74, 31.52], [2.11, 0.33, 31.58], [0.07, 11.78, 41.35], [2.11, 9.84, 41.35], [0.07, 9.84, 39.44], [2.11, 11.78, 39.47], [0.06, 11.78, 37.45], [2.11, 9.85, 37.5], [0.07, 9.85, 35.51], [2.11, 11.78, 35.47], [0.06, 11.77, 33.52], [2.11, 9.83, 33.51], [0.06, 9.8, 31.56], [2.11, 11.77, 31.53], [0.07, 7.91, 41.35], [2.11, 5.98, 41.35], [0.07, 5.98, 39.44], [2.11, 7.91, 39.47], [0.06, 7.92, 37.45], [2.11, 5.98, 37.5], [0.07, 6.0, 35.55], [2.11, 7.92, 35.52], [0.06, 7.92, 33.59], [2.12, 5.93, 33.59], [0.08, 5.96, 31.78], [2.11, 7.77, 31.67], [0.07, 4.05, 41.35], [2.11, 2.12, 41.35], [0.07, 2.12, 39.44], [2.11, 4.05, 39.47], [0.06, 4.06, 37.45], [2.11, 2.12, 37.5], [0.07, 2.11, 35.55], [2.11, 4.05, 35.59], [0.07, 4.06, 33.7], [2.11, 2.15, 33.59], [0.07, 2.23, 31.79], [2.11, 4.05, 31.7]], "relaxed_positions_A": [[2.03, 2.58, 7.74], [4.0, 6.53, 7.09], [0.02, 1.39, 6.65], [1.95, 8.13, 7.74], [4.06, 11.86, 7.14], [2.81, 14.41, 7.93], [2.02, 10.87, 8.48], [2.53, 5.05, 8.98], [2.16, 1.52, 10.54], [0.1, 3.61, 10.79], [2.01, 7.14, 10.85], [0.01, 13.98, 10.9], [4.07, 8.81, 11.01], [2.04, 12.16, 10.98], [0.0, 4.47, 13.23], [2.04, 1.13, 13.29], [2.04, 6.22, 13.36], [0.0, 14.91, 13.44], [2.04, 11.25, 13.5], [0.0, 8.86, 13.92], [0.0, 12.55, 14.91], [0.0, 2.89, 15.54], [0.0, 6.58, 16.53], [2.04, 4.19, 16.94], [0.0, 0.54, 17.0], [2.04, 9.22, 17.09], [2.04, 14.31, 17.15], [0.0, 10.98, 17.21], [2.04, 3.26, 19.42], [0.0, 6.59, 19.48], [0.0, 1.5, 19.54], [2.04, 8.26, 19.63], [0.0, 11.92, 19.69], [2.04, 14.3, 20.1], [2.04, 10.61, 21.09], [2.04, 4.83, 21.72], [2.04, 1.14, 22.71], [0.0, 3.53, 23.13], [2.04, 7.19, 23.19], [0.0, 13.95, 23.27], [0.0, 8.86, 23.34], [2.04, 12.19, 23.4], [0.01, 4.42, 25.63], [2.06, 1.18, 25.68], [2.05, 6.26, 25.73], [0.01, 14.97, 25.84], [2.06, 11.14, 25.83], [0.01, 8.56, 26.39], [0.02, 12.47, 27.02], [0.0, 3.02, 28.07], [3.96, 6.94, 29.35], [2.05, 4.37, 29.26], [0.06, 0.7, 29.66], [2.09, 9.52, 30.0], [2.1, 13.87, 30.0], [0.05, 11.67, 29.63], [0.07, 0.18, 41.32], [2.11, 13.69, 41.32], [0.07, 13.69, 39.42], [2.11, 0.18, 39.44], [0.06, 0.18, 37.43], [2.11, 13.69, 37.47], [0.06, 13.69, 35.48], [2.1, 0.16, 35.5], [0.06, 0.2, 33.57], [2.1, 13.7, 33.49], [0.06, 13.73, 31.55], [2.1, 0.29, 31.59], [0.07, 11.76, 41.32], [2.11, 9.83, 41.32], [0.07, 9.83, 39.42], [2.11, 11.76, 39.44], [0.06, 11.76, 37.43], [2.11, 9.83, 37.47], [0.06, 9.84, 35.48], [2.1, 11.76, 35.47], [0.06, 11.76, 33.52], [2.1, 9.82, 33.5], [0.06, 9.78, 31.57], [2.1, 11.75, 31.54], [0.07, 7.9, 41.32], [2.11, 5.96, 41.32], [0.07, 5.97, 39.42], [2.11, 7.9, 39.44], [0.06, 7.9, 37.43], [2.11, 5.97, 37.47], [0.06, 5.98, 35.54], [2.1, 7.9, 35.51], [0.06, 7.89, 33.59], [2.11, 5.92, 33.56], [0.07, 5.94, 31.78], [2.11, 7.77, 31.64], [0.07, 4.04, 41.32], [2.11, 2.1, 41.32], [0.07, 2.11, 39.42], [2.11, 4.04, 39.44], [0.06, 4.04, 37.43], [2.11, 2.11, 37.47], [0.06, 2.1, 35.53], [2.11, 4.04, 35.57], [0.07, 4.05, 33.69], [2.11, 2.14, 33.56], [0.06, 2.22, 31.79], [2.1, 4.01, 31.66]], "largest_force_eV_per_A": 0.021}, "notes_on_the_results": {"warnings": ["The Fermi level has reached r²SCAN's own conduction band, whose carriers hold it back, so the barriers are less sure. The edges are read just behind the relaxed atoms."]}, "run_times": ["structure search with the learned potential PET-MAD and D3 (104 atoms): 293 s on 16 vCPUs (Intel Xeon).", "r²SCAN+rVV10 potentials and edges of a bulk crystal in our DFT code (28 atoms): 11 s on 16 vCPUs (AMD EPYC).", "HSE06 band edges of a bulk crystal in our DFT code (28 atoms): 13 s on 60 vCPUs (AMD EPYC).", "r²SCAN+rVV10 relaxation of a slab in our DFT code, 7 runs (48 to 104 atoms): 82 to 848 s each on 16 vCPUs (AMD EPYC, Intel Xeon).", "r²SCAN+rVV10 single point of a slab in our DFT code, 7 runs (48 to 104 atoms): 43 to 966 s each on 16 vCPUs (AMD EPYC, Intel Xeon)."]}